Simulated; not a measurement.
{"series": "Interstitials at the I2 stacking fault on (0 0 0 1) in wurtzite ZnO", "what_changes": "the guest", "about": "These values are gathered from the members' own records, and the series may have further members that aren't given here. A pair of members is compared in the methods that have both. The methods disagree on it if two put it in opposite orders, each by more than any stated margin, and it's otherwise too close to tell if one is within that margin. Signs are counted likewise. A percentage is null where the mean size is within the margin. Agreement between methods doesn't show that they're right.", "quantities": [{"quantity": "the segregation energy on the lowest site found in the fault's own layers, in eV", "methods_and_checks": [{"for": ["interstitial H, at a charge of +1", "interstitial Li, at a charge of +1", "interstitial Na, at a charge of +1", "interstitial Cu, at a charge of +1"], "about": "Each energy is against a site far from the fault, and is negative where the fault binds the guest. The fault is polar: in r²SCAN an electron's potential energy steps by −0.168 eV across it, as the height rises towards the cation face. So a positive guest lies 0.168 eV higher anywhere above the fault, until free carriers screen the step. Its energies are shifted to count from the crystal on the other side, with the repeated cell's own field taken out. Every method takes r²SCAN's step, so they agree more than they otherwise would. r²SCAN relaxed a member in the DFT code, with plane waves and PAW, and any other functional is a single point on that structure, scaled to its own volume but for HSE06 and TASK. No segregation energy has been checked against a measurement."}, {"for": ["interstitial He, neutral"], "about": "Each energy is against a site far from the fault, and is negative where the fault binds the guest. r²SCAN relaxed a member in the DFT code, with plane waves and PAW, and any other functional is a single point on that structure, scaled to its own volume but for HSE06 and TASK. No segregation energy has been checked against a measurement."}], "members": [{"member": "interstitial H, at a charge of +1", "r2SCAN": 0.01, "HSE06": -0.005, "PBEsol": 0.02}, {"member": "interstitial He, neutral", "r2SCAN": 0.276, "HSE06": 0.277, "PBEsol": 0.283}, {"member": "interstitial Li, at a charge of +1", "r2SCAN": -0.232, "HSE06": -0.274, "PBEsol": -0.184}, {"member": "interstitial Na, at a charge of +1", "r2SCAN": 0.739, "HSE06": 0.75, "PBEsol": 0.738}, {"member": "interstitial Cu, at a charge of +1", "r2SCAN": -0.18, "HSE06": -0.221, "PBEsol": -0.157}], "agreement": {"margin": 0.01, "all methods": {"on_each_member's_sign": {"agree": 4, "disagree": 0, "too_close_to_tell": 1}, "on_each_pair's_order": {"agree": 10, "disagree": 0}}, "HSE06 against r2SCAN": {"on_each_member's_sign": {"agree": 4, "disagree": 0, "too_close_to_tell": 1}, "on_each_pair's_order": {"agree": 10, "disagree": 0}, "mean_difference": -0.0172, "mean_absolute_difference_as_percent_of_the_mean_size": 7.7, "mean_absolute_difference_in_changes_between_members_as_percent_of_their_mean_size": 6.2}, "PBEsol against r2SCAN": {"on_each_member's_sign": {"agree": 4, "disagree": 0, "too_close_to_tell": 1}, "on_each_pair's_order": {"agree": 10, "disagree": 0}, "mean_difference": 0.0174, "mean_absolute_difference_as_percent_of_the_mean_size": 6.2, "mean_absolute_difference_in_changes_between_members_as_percent_of_their_mean_size": 4.8}}}]}